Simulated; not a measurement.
{"material": "P6₃/mmc Mg(10-10) on Pna2₁ ZnSiN₂(100)", "family": "metals on semiconductors and insulators", "design": {"substrate": "ZnSiN2", "film": "Mg", "fit": 1}, "method": "One abrupt interface between two stoichiometric slabs in vacuum, at 0 K, with the film strained to the substrate. Indices are on the axes of each space group's standard setting. Each crystal was relaxed beforehand in r²SCAN+rVV10 in VASP. The learned potential PET-MAD ranked its faces and endings, and with D3 chose the arrangement, and but for magnetic metals and some other magnets set the film's thinning and inner displacements and each slab's far face, which DFT holds as they are. r²SCAN+rVV10 in our DFT code (PAW, 480 eV, dipole correction) relaxed up to 6 Å on each side of the interface, and the same atoms of each slab alone, for up to three pairs of endings. The values are those of the pair with the highest work of separation less the cost of its two cuts, which is the potential's less what the bare slabs gain in DFT. Band edges are those of the unstrained bulk crystals in HSE06, plus any spin–orbit shift from r²SCAN in VASP, lined up by the atoms' potentials in each slab's middle, and followed to the interface along any field there.", "check_against_measurements": {"summary": "The barriers were compared with published measurements on 249 pairs, whatever face was measured and with a pair's two barriers related by its measured gap, and were 0.45 eV off for electrons and 0.53 for holes (root mean square), with the largest misses on wide gaps. Their differences between two substrates under one metal beat predicting none, though for electrons only narrowly without the gaps of over 5 eV, but those between two metals on one substrate didn't: they were 0.44 eV off against 0.38, though 70% of those measured at 0.2 eV or more had the right sign. The works were compared with those of 62 pairs, mostly from liquid drops on ceramics or glass and then raised by 28% (the median by which the solid metals' calculated surface energies exceed their liquids' measured surface tensions), and were 0.76 J/m² too high on average, most of all on nitrides, SiC and diamond, and their differences were worse than predicting none (1.04 against 0.54 J/m²). The dipole is unchecked. Where two metals' barriers were calculated to differ by 0.65 eV or more, the measured difference was typically a third of that, so a ranking of metals is the calculation's, and may not hold in real contacts. The 25 electron barriers that were calculated at 0.6 eV or less, with 1.5 eV or more for holes, were 0.5 eV too low on average. About a fifth of the library was added after this comparison: most of its magnets, ordered alloys and semimetals, every crystal of over 24 atoms, and those with Pr, Nd or a noble gas. Eleven electron barriers with those metals, seven of them Cr's, were then 0.77 eV off, or 0.43 without Cr on BN, which was 2.2 eV too low. Three more were stopped unfinished.", "properties": {"electron barrier": {"bar": "missed, with an error in a change of substrate of 0.63 eV, against a bar of 0.40 and 1.31 for predicting no change", "least_change_taken_as_resolved": "0.65 eV"}, "hole barrier": {"bar": "missed, with an error in a change of substrate of 0.80 eV, against a bar of 0.40 and 1.71 for predicting no change", "least_change_taken_as_resolved": "0.8 eV"}}, "failed": {"a barrier's change between two metals on one substrate": "an error of 0.44 eV, against a bar of 0.40 and 0.38 for predicting no change", "work of separation": "an error in a change of 1.04 J/m², against a bar of 0.45 and 0.54 for predicting no change"}}, "known_limit": "Against measurements of liquid metals on crystals with a gap, this method's works of separation did worse than predicting no change. They are those of ideal, clean faces, and can be many times the measured ones, above all on diamond, SiC and nitrides.", "warnings": ["Nothing tests how far the two crystals would react in time, or whether this interface could be grown. Other faces, endings or oxygen contents can give very different values."], "substrate": {"formula": "ZnSiN2", "space_group": "Pna2_1", "lattice_lengths_A": [5.229, 6.244, 5.019], "face": "(100)", "cells_in_the_ending": 1, "outer_planes_before_relaxing": "ZnSiN₂, ZnSiN₂ at 1.0 Å, ZnSiN₂ at 2.8 Å", "on_the_relaxed_bare_face": "each element's outermost atom lies at a depth of 0.0 Å for N, 0.2 Å for Zn and 0.5 Å for Si", "hse06_gap_eV": 4.88, "r2scan_rvv10_gap_without_spin_orbit_coupling_eV": 3.86, "spin_orbit_coupling_included": true, "bare_ionisation_energy_eV": 7.12, "bare_electron_affinity_eV": 2.24}, "film": {"formula": "Mg", "space_group": "P6_3/mmc", "lattice_lengths_A": [3.142, 3.142, 5.236], "face": "(10-10)", "cells_in_the_ending": 1, "outer_planes_before_relaxing": "Mg, Mg at 0.9 Å, Mg at 2.7 Å", "note": "The lattice lengths are the unstrained crystal's, and the bare levels the strained film's.", "bare_work_function_eV": 3.74}, "fit": "2 cells of Mg(10-10) on 1 of ZnSiN₂(100), with [0001] along [001], in 31.3 Å² and 76 atoms; the film is strained by −0.6% and −4.2% in the plane and +1.4% along its normal", "values": {"electron_barrier_eV": 2.45, "hole_barrier_eV": 2.43, "work_of_separation_J_per_m2": 2.12, "shortest_distance_across_A": 1.98, "interface_dipole_eV": -0.96}, "standard_errors": {}, "definitions": {"electron_barrier_eV": "The substrate's conduction edge less the Fermi level.", "hole_barrier_eV": "The Fermi level less the substrate's valence edge.", "work_of_separation_J_per_m2": "The energy to part the interface into two relaxed slabs, with the film still strained.", "shortest_distance_across_A": "The shortest distance between an atom of the substrate and one of the film.", "interface_dipole_eV": "How far joining raises the film's levels against the substrate's, from where a common vacuum level puts them."}, "search": ["the learned potential PET-MAD, with D3's dispersion, relaxed 32 placings, and has a work of separation of 2.10 J/m² for this one", "ZnSiN₂ ends, before relaxing and in one cell of its face, in ZnSiN₂, ZnSiN₂ at 1.0 Å, ZnSiN₂ at 2.8 Å", "Mg ends, before relaxing and in one cell of its face, in Mg, Mg at 0.9 Å, Mg at 2.7 Å"], "other_endings": [], "bonding": "shortest distance across 1.98 Å (Mg–N, the film's atom first); contacts within 1.17 times their covalent radii and 0.7 Å of both atoms' shortest: Mg–N 6.4 per nm² at 1.98–2.05 Å", "structure": {"cell_A": [[5.019, 0.0, 0.0], [0.0, 6.244, 0.0], [0.0, 0.0, 44.8]], "symbols": "N Zn Si N N Si Zn N N Zn Si N N Si Zn N N Zn Si N N Si Zn N N Zn Si N N Si Zn N N Zn Si N N Si Zn N N Zn Si N N Si Zn N N Zn Si N N Si Zn N Mg Mg Mg Mg Mg Mg Mg Mg Mg Mg Mg Mg Mg Mg Mg Mg Mg Mg Mg Mg", "substrate_atoms": 56, "positions_from_the_learned_potential_A": [[0.49, 5.35, 7.2], [2.35, 5.47, 7.44], [2.39, 2.41, 7.76], [0.77, 2.51, 7.51], [3.3, 3.79, 7.98], [0.04, 3.98, 8.05], [5.02, 0.75, 8.03], [3.02, 0.94, 8.32], [0.46, 4.05, 9.81], [2.49, 3.93, 10.0], [2.5, 0.77, 10.02], [0.78, 0.62, 10.09], [3.29, 5.62, 10.66], [0.02, 5.46, 10.73], [0.01, 2.34, 10.78], [2.99, 2.18, 10.92], [0.48, 5.3, 12.41], [2.51, 5.47, 12.54], [2.51, 2.34, 12.6], [0.77, 2.5, 12.69], [3.28, 3.74, 13.27], [5.02, 3.9, 13.36], [0.0, 0.78, 13.41], [2.99, 0.95, 13.54], [0.48, 4.07, 15.03], [2.51, 3.9, 15.16], [2.51, 0.78, 15.21], [0.77, 0.62, 15.3], [3.28, 5.63, 15.88], [5.02, 5.46, 15.97], [0.0, 2.35, 16.03], [2.99, 2.17, 16.16], [0.48, 5.3, 17.64], [2.51, 5.47, 17.77], [2.51, 2.34, 17.83], [0.77, 2.5, 17.92], [3.28, 3.74, 18.5], [5.02, 3.9, 18.59], [0.0, 0.78, 18.64], [2.99, 0.95, 18.77], [0.48, 4.07, 20.26], [2.51, 3.91, 20.37], [2.51, 0.79, 20.44], [0.77, 0.62, 20.54], [3.28, 5.63, 21.1], [5.01, 5.46, 21.19], [5.01, 2.35, 21.25], [2.98, 2.2, 21.35], [0.49, 5.29, 22.88], [2.51, 5.46, 22.99], [2.53, 2.29, 23.03], [0.78, 2.48, 23.17], [3.28, 3.72, 23.71], [5.01, 3.89, 23.8], [4.99, 0.76, 23.91], [3.02, 0.9, 23.88], [0.27, 2.22, 37.6], [2.78, 0.66, 36.74], [0.27, 0.66, 34.85], [2.78, 5.35, 33.94], [0.27, 2.22, 32.1], [2.78, 0.66, 31.16], [0.27, 0.65, 29.33], [2.77, 5.33, 28.39], [0.24, 2.21, 26.62], [2.69, 0.66, 25.81], [0.27, 5.34, 37.6], [2.78, 3.78, 36.74], [0.27, 3.78, 34.85], [2.78, 2.22, 33.94], [0.27, 5.35, 32.1], [2.78, 3.79, 31.16], [0.27, 3.79, 29.34], [2.77, 2.24, 28.41], [0.24, 5.31, 26.51], [2.71, 3.79, 25.69]], "relaxed_positions_A": [[0.49, 5.35, 7.2], [2.35, 5.47, 7.44], [2.39, 2.41, 7.76], [0.77, 2.51, 7.51], [3.3, 3.79, 7.98], [0.04, 3.98, 8.05], [5.02, 0.75, 8.03], [3.02, 0.94, 8.32], [0.46, 4.05, 9.81], [2.49, 3.93, 10.0], [2.5, 0.77, 10.02], [0.78, 0.62, 10.09], [3.29, 5.62, 10.66], [0.02, 5.46, 10.73], [0.01, 2.34, 10.78], [2.99, 2.18, 10.92], [0.48, 5.3, 12.41], [2.51, 5.47, 12.54], [2.51, 2.34, 12.6], [0.77, 2.5, 12.69], [3.28, 3.74, 13.27], [5.02, 3.9, 13.36], [0.0, 0.78, 13.41], [2.99, 0.95, 13.54], [0.48, 4.07, 15.03], [2.51, 3.9, 15.16], [2.51, 0.78, 15.21], [0.77, 0.62, 15.3], [3.28, 5.63, 15.88], [5.02, 5.46, 15.97], [0.0, 2.35, 16.03], [2.99, 2.17, 16.16], [0.48, 5.3, 17.64], [2.51, 5.47, 17.77], [2.51, 2.34, 17.83], [0.77, 2.5, 17.92], [3.28, 3.74, 18.5], [5.02, 3.9, 18.59], [0.0, 0.78, 18.64], [2.99, 0.95, 18.77], [0.48, 4.07, 20.26], [2.51, 3.91, 20.37], [2.51, 0.79, 20.44], [0.77, 0.62, 20.54], [3.28, 5.62, 21.1], [5.01, 5.46, 21.2], [5.02, 2.34, 21.26], [2.98, 2.2, 21.35], [0.49, 5.28, 22.89], [2.52, 5.45, 22.99], [2.53, 2.29, 23.04], [0.79, 2.47, 23.18], [3.29, 3.71, 23.73], [5.02, 3.89, 23.82], [5.01, 0.75, 23.95], [3.03, 0.89, 23.88], [0.25, 2.25, 37.79], [2.76, 0.69, 36.93], [0.25, 0.69, 35.05], [2.76, 5.38, 34.13], [0.25, 2.25, 32.29], [2.76, 0.69, 31.36], [0.24, 0.68, 29.49], [2.75, 5.36, 28.46], [0.21, 2.21, 26.69], [2.67, 0.68, 25.81], [0.25, 5.37, 37.79], [2.76, 3.81, 36.93], [0.25, 3.82, 35.05], [2.76, 2.25, 34.13], [0.25, 5.38, 32.29], [2.76, 3.82, 31.36], [0.24, 3.8, 29.49], [2.75, 2.27, 28.49], [0.21, 5.33, 26.57], [2.67, 3.8, 25.69]], "largest_force_eV_per_A": 0.045}, "run_times": ["structure search with the learned potential PET-MAD and D3 (76 atoms): 161 s on 16 vCPUs (AMD EPYC).", "r²SCAN+rVV10 potentials and edges of a bulk crystal in our DFT code (16 atoms): 5 s on 16 vCPUs (AMD EPYC).", "HSE06 band edges of a bulk crystal in our DFT code (16 atoms): 12 s on 16 vCPUs (Intel Xeon).", "r²SCAN+rVV10 relaxation of a slab in our DFT code, 3 runs (20 to 76 atoms): 64 to 230 s each on 16 vCPUs (AMD EPYC, Intel Xeon).", "r²SCAN+rVV10 single point of a slab in our DFT code, 3 runs (20 to 76 atoms): 16 to 91 s each on 16 vCPUs (Intel Xeon)."]}